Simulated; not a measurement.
{"material": "I4₁/a ZrGeO₄(001) on I4₁/a HfGeO₄(001)", "family": "junctions of semiconductors and insulators", "design": {"substrate": "HfGeO4", "film": "ZrGeO4", "fit": 1}, "method": "One abrupt interface between two stoichiometric slabs in vacuum, at 0 K, with the film strained to the substrate. Indices are on the axes of each space group's standard setting. Each crystal was relaxed beforehand in r²SCAN+rVV10 in VASP. The learned potential PET-MAD ranked its faces and endings, and with D3 chose the arrangement, and but for magnetic metals and some other magnets set the film's thinning and inner displacements and each slab's far face, which DFT holds as they are. r²SCAN+rVV10 in our DFT code (PAW, 480 eV, dipole correction) relaxed up to 6 Å on each side of the interface, and the same atoms of each slab alone, for up to three pairs of endings. The values are those of the pair with the highest work of separation less the cost of its two cuts, which is the potential's less what the bare slabs gain in DFT. Band edges are those of the unstrained bulk crystals in HSE06, plus any spin–orbit shift from r²SCAN in VASP, lined up by the atoms' potentials in each slab's middle, and followed to the interface along any field there.", "check_against_measurements": {"summary": "The valence offsets were compared with published measurements on 103 pairs, whatever face was measured, and the conduction offsets on 40, many of them derived from measured gaps. They were 0.91 and 0.93 eV off (root mean square). Half of the valence offsets were within 0.38 eV, but 19 missed by over 1 eV, and the worst by 3.9 eV. Sorted afterwards, those with a face that is said to be made neutral by a partly filled plane, or with a warning of a field, did no better than predicting no change, and those with a gap of over 6 eV were about 1.2 eV off. The work and the dipole are unchecked. About a fifth of the library was added after this comparison: most of its magnets, ordered alloys and semimetals, every crystal of over 24 atoms, and those with Pr, Nd or a noble gas.", "properties": {"valence offset": {"bar": "missed, with a mean error in a change of 0.92 eV, against a bar of 0.35 and 1.76 for predicting no change", "least_change_taken_as_resolved": "0.95 eV"}, "conduction offset": {"bar": "missed, with a mean error in a change of 0.70 eV, against a bar of 0.35 and 1.42 for predicting no change", "least_change_taken_as_resolved": "0.95 eV"}}}, "known_limit": "Our DFT code often warns that a k-mesh, which is shifted off Γ, lacks the crystal's symmetry. For 107 bulk crystals with that warning, the HSE06 gaps were within 0.1 eV of VASP's. Its effect on the slabs is untested.", "warnings": ["Nothing tests how far the two crystals would react in time, or whether this interface could be grown. Other faces, endings or oxygen contents can give very different values."], "substrate": {"formula": "HfGeO4", "space_group": "I4_1/a", "lattice_lengths_A": [4.846, 4.846, 10.453], "face": "(001)", "cells_in_the_ending": 1, "outer_planes_before_relaxing": "O₂, HfGe at 0.9 Å, O₂ at 1.7 Å, O₂ at 2.6 Å", "on_the_relaxed_bare_face": "each element's outermost atom lies at a depth of 0.0 Å for O, 0.7 Å for Ge and 1.0 Å for Hf", "hse06_gap_eV": 6.24, "r2scan_rvv10_gap_without_spin_orbit_coupling_eV": 5.04, "spin_orbit_coupling_included": true, "bare_ionisation_energy_eV": 8.93, "bare_electron_affinity_eV": 2.69}, "film": {"formula": "ZrGeO4", "space_group": "I4_1/a", "lattice_lengths_A": [4.869, 4.869, 10.553], "face": "(001)", "cells_in_the_ending": 1, "outer_planes_before_relaxing": "O₂, ZrGe at 0.9 Å, O₂ at 1.7 Å, O₂ at 2.6 Å", "on_the_relaxed_bare_face": "each element's outermost atom lies at a depth of 0.0 Å for O, 0.7 Å for Ge and 1.0 Å for Zr", "note": "The lattice lengths are the unstrained crystal's, and the bare levels the strained film's.", "hse06_gap_eV": 5.82, "r2scan_rvv10_gap_without_spin_orbit_coupling_eV": 4.63, "spin_orbit_coupling_included": true, "bare_ionisation_energy_eV": 8.8, "bare_electron_affinity_eV": 2.98}, "fit": "1 cell of ZrGeO₄(001) on 1 of HfGeO₄(001), with [100] along [100], in 23.5 Å² and 84 atoms; the film is strained by −0.5% and −0.5% in the plane and +0.5% along its normal", "values": {"valence_offset_eV": -0.05, "conduction_offset_eV": -0.47, "work_of_separation_J_per_m2": 2.83, "shortest_distance_across_A": 2.25, "interface_dipole_eV": -0.18, "alignment": "between types I and II, as the two valence edges are nearly level"}, "standard_errors": {}, "definitions": {"valence_offset_eV": "The film's valence edge less the substrate's.", "conduction_offset_eV": "The film's conduction edge less the substrate's.", "work_of_separation_J_per_m2": "The energy to part the interface into two relaxed slabs, with the film still strained.", "shortest_distance_across_A": "The shortest distance between an atom of the substrate and one of the film.", "interface_dipole_eV": "How far joining raises the film's levels against the substrate's, from where a common vacuum level puts them."}, "search": ["the learned potential PET-MAD, with D3's dispersion, relaxed 32 placings, and has a work of separation of 2.72 J/m² for this one", "HfGeO₄ ends, before relaxing and in one cell of its face, in O₂, HfGe at 0.9 Å, O₂ at 1.7 Å, O₂ at 2.6 Å", "ZrGeO₄ ends, before relaxing and in one cell of its face, in O₂, ZrGe at 0.9 Å, O₂ at 1.7 Å, O₂ at 2.6 Å"], "other_endings": [], "bonding": "shortest distance across 2.25 Å (O–Hf, the film's atom first); contacts within 1.17 times their covalent radii and 0.7 Å of both atoms' shortest: O–Hf 8.5 per nm² at 2.25 Å, Zr–O 8.5 per nm² at 2.27 Å", "structure": {"cell_A": [[4.846, 0.0, 0.0], [0.0, 4.846, 0.0], [0.0, 0.0, 50.4]], "symbols": "O O Hf Ge O O O O Hf Ge O O O O Hf Ge O O O O Hf Ge O O O O Hf Ge O O O O Hf Ge O O O O Hf Ge O O O O Zr Ge O O O O Zr Ge O O O O Zr Ge O O O O Zr Ge O O O O Zr Ge O O O O Zr Ge O O O O Zr Ge O O", "substrate_atoms": 42, "positions_from_the_learned_potential_A": [[3.8, 3.6, 7.2], [1.05, 1.24, 7.2], [2.42, 2.42, 8.17], [0.0, 4.84, 7.92], [3.6, 0.88, 8.87], [1.24, 3.97, 8.86], [1.32, 1.58, 9.89], [3.52, 3.27, 9.89], [2.42, 4.84, 10.7], [4.85, 2.42, 10.7], [0.84, 3.73, 11.55], [4.0, 1.12, 11.55], [1.58, 1.12, 12.47], [3.26, 3.72, 12.47], [0.0, 0.0, 13.33], [2.42, 2.42, 13.33], [1.12, 3.26, 14.2], [3.72, 1.58, 14.2], [3.72, 4.01, 15.08], [1.12, 0.84, 15.08], [0.0, 2.42, 15.94], [2.42, 0.0, 15.94], [3.26, 1.3, 16.81], [1.58, 3.54, 16.81], [4.01, 3.54, 17.69], [0.84, 1.3, 17.69], [2.42, 2.42, 18.56], [0.0, 0.0, 18.56], [3.54, 0.83, 19.41], [1.3, 4.01, 19.42], [1.3, 1.59, 20.31], [3.55, 3.26, 20.31], [2.42, 4.85, 21.18], [4.84, 2.42, 21.18], [0.83, 3.72, 22.03], [4.01, 1.12, 22.03], [1.59, 1.12, 22.93], [3.26, 3.72, 22.93], [4.84, 4.85, 23.79], [2.42, 2.42, 23.79], [1.13, 3.26, 24.65], [3.72, 1.58, 24.65], [3.8, 1.19, 43.2], [1.04, 3.65, 43.2], [2.42, 4.84, 42.24], [0.0, 2.42, 42.46], [3.61, 3.3, 41.52], [1.24, 1.54, 41.52], [1.31, 4.0, 40.49], [3.53, 0.84, 40.49], [2.42, 2.42, 39.67], [0.0, 4.84, 39.66], [0.84, 1.3, 38.8], [4.01, 3.54, 38.8], [1.6, 3.54, 37.88], [3.25, 1.29, 37.88], [4.85, 2.42, 37.01], [2.42, 4.84, 37.01], [1.12, 0.82, 36.14], [3.72, 4.02, 36.14], [3.72, 1.6, 35.23], [1.12, 3.24, 35.23], [4.84, 4.84, 34.36], [2.42, 2.42, 34.36], [3.25, 3.71, 33.48], [1.6, 1.12, 33.49], [4.03, 1.12, 32.58], [0.82, 3.72, 32.58], [2.42, 4.84, 31.71], [4.84, 2.42, 31.71], [3.55, 3.24, 30.84], [1.3, 1.6, 30.83], [1.29, 4.02, 29.93], [3.55, 0.83, 29.93], [2.42, 2.42, 29.06], [4.85, 4.84, 29.06], [0.83, 1.29, 28.19], [4.01, 3.55, 28.19], [1.59, 3.55, 27.29], [3.25, 1.29, 27.28], [4.84, 2.42, 26.42], [2.42, 4.85, 26.42], [1.12, 0.83, 25.55], [3.72, 4.02, 25.55]], "relaxed_positions_A": [[3.8, 3.6, 7.2], [1.05, 1.24, 7.2], [2.42, 2.42, 8.17], [0.0, 4.84, 7.92], [3.6, 0.88, 8.87], [1.24, 3.97, 8.86], [1.32, 1.58, 9.89], [3.52, 3.27, 9.89], [2.42, 4.84, 10.7], [4.85, 2.42, 10.7], [0.84, 3.73, 11.55], [4.0, 1.12, 11.55], [1.58, 1.12, 12.47], [3.26, 3.72, 12.47], [0.0, 0.0, 13.33], [2.42, 2.42, 13.33], [1.12, 3.26, 14.2], [3.72, 1.58, 14.2], [3.72, 4.01, 15.08], [1.12, 0.84, 15.08], [0.0, 2.42, 15.94], [2.42, 0.0, 15.94], [3.26, 1.3, 16.81], [1.58, 3.54, 16.81], [4.01, 3.54, 17.69], [0.84, 1.3, 17.69], [2.42, 2.42, 18.56], [0.0, 0.0, 18.56], [3.55, 0.84, 19.42], [1.3, 4.01, 19.42], [1.3, 1.59, 20.32], [3.55, 3.26, 20.32], [2.42, 4.85, 21.18], [4.85, 2.42, 21.18], [0.84, 3.72, 22.04], [4.01, 1.12, 22.04], [1.58, 1.12, 22.94], [3.26, 3.72, 22.94], [4.84, 4.85, 23.8], [2.42, 2.42, 23.8], [1.13, 3.26, 24.66], [3.72, 1.58, 24.66], [3.81, 1.19, 43.22], [1.04, 3.65, 43.22], [2.43, 4.84, 42.26], [0.0, 2.42, 42.48], [3.61, 3.3, 41.54], [1.24, 1.54, 41.54], [1.31, 4.0, 40.51], [3.53, 0.84, 40.51], [2.42, 2.42, 39.69], [0.0, 4.84, 39.68], [0.84, 1.3, 38.82], [4.01, 3.54, 38.82], [1.6, 3.54, 37.9], [3.25, 1.29, 37.9], [4.85, 2.42, 37.03], [2.42, 4.84, 37.03], [1.12, 0.82, 36.16], [3.72, 4.02, 36.16], [3.72, 1.6, 35.25], [1.12, 3.24, 35.25], [4.85, 4.84, 34.38], [2.42, 2.42, 34.38], [3.25, 3.72, 33.5], [1.6, 1.12, 33.51], [4.03, 1.12, 32.6], [0.83, 3.72, 32.6], [2.42, 4.84, 31.73], [4.84, 2.42, 31.73], [3.55, 3.25, 30.86], [1.3, 1.6, 30.85], [1.29, 4.01, 29.95], [3.56, 0.83, 29.95], [2.42, 2.42, 29.08], [4.85, 4.85, 29.08], [0.83, 1.29, 28.21], [4.01, 3.55, 28.21], [1.59, 3.56, 27.3], [3.26, 1.29, 27.3], [4.84, 2.42, 26.43], [2.42, 4.85, 26.43], [1.13, 0.83, 25.56], [3.72, 4.01, 25.56]], "largest_force_eV_per_A": 0.057}, "run_times": ["structure search with the learned potential PET-MAD and D3 (84 atoms): 174 s on 16 vCPUs (AMD EPYC).", "r²SCAN+rVV10 potentials and edges of a bulk crystal in our DFT code, 2 runs (12 atoms): 6 s each on 16 vCPUs (AMD EPYC).", "HSE06 band edges of a bulk crystal in our DFT code, 2 runs (12 atoms): 11 to 14 s each on 16 vCPUs (AMD EPYC).", "r²SCAN+rVV10 relaxation of a slab in our DFT code, 3 runs (42 to 84 atoms): 32 to 142 s each on 16 vCPUs (AMD EPYC).", "r²SCAN+rVV10 single point of a slab in our DFT code, 3 runs (42 to 84 atoms): 19 to 115 s each on 16 vCPUs (AMD EPYC)."]}